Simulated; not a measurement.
{"series": "Core-level shifts of Bi in bixbyite Y₂O₃", "what_changes": "its site, its partner and the charge", "about": "These values are gathered from the members' own records, and the series may have further members that aren't given here. A pair of members is compared in the methods that have both. The methods disagree on it if two put it in opposite orders, each by more than any stated margin, and it's otherwise too close to tell if one is within that margin. Signs are counted likewise. A percentage is null where the mean size is within the margin. Agreement between methods doesn't show that they're right.", "quantities": [{"quantity": "its Bi 4f shift, against the line of Bi_Y(0) in the same crystal, in eV", "methods_and_checks": ["Each is a ΔSCF shift in VASP, with a whole core hole, on r²SCAN's structure in a cell of 160 sites, and is positive for a higher binding energy. A small v is a vacancy. This method missed its lab check: r²SCAN's shifts of hosts' atoms were a mean 56% off those measured for the same bonds at surfaces, at interfaces and in films, mostly too large at charged defects and too small at neutral ones, and its shifts of guests were 89% off. That of Si–H in silicon had the wrong sign, and no metal's line was checked. Bi's PAW file holds its 5s and 5p shells frozen. It wasn't tested, but in our tests on gas molecules such files made W's and Pt's 4f shifts 31 and 4% larger than all-electron ΔSCF's in PySCF."], "members": [{"member": "Bi_Y(+2)", "note": "The Bi has 6 O at 2.14 Å. The site of Y that holds Bi is of kind 1 of 2, which has 6 O at 2.28 Å in the perfect crystal. With the hole the lowest empty level lies only 0.19 eV in r²SCAN and 0.13 eV in PBEsol above the highest filled one, at this k-point. So some charge may have fallen towards that hole, or another final state may lie close by, and this shift is less sure.", "r²SCAN": 1.17, "HSE06": 1.29, "PBEsol": 1.07}, {"member": "Bi_Y(-2)", "note": "The Bi has 4 O at 2.25 to 2.71 Å. The site of Y that holds Bi is of kind 2 of 2, which has 6 O at 2.25 to 2.33 Å in the perfect crystal.", "r²SCAN": -2.02, "HSE06": -2.13, "PBEsol": -1.88}], "agreement": {"margin": 0.1, "all methods": {"on_each_member's_sign": {"agree": 2, "disagree": 0}, "on_each_pair's_order": {"agree": 1, "disagree": 0}}, "HSE06 against r²SCAN": {"on_each_member's_sign": {"agree": 2, "disagree": 0}, "on_each_pair's_order": {"agree": 1, "disagree": 0}, "mean_difference": 0.005, "mean_absolute_difference_as_percent_of_the_mean_size": 7.2, "mean_absolute_difference_in_changes_between_members_as_percent_of_their_mean_size": 7.2}, "PBEsol against r²SCAN": {"on_each_member's_sign": {"agree": 2, "disagree": 0}, "on_each_pair's_order": {"agree": 1, "disagree": 0}, "mean_difference": 0.02, "mean_absolute_difference_as_percent_of_the_mean_size": 7.5, "mean_absolute_difference_in_changes_between_members_as_percent_of_their_mean_size": 7.5}}}]}